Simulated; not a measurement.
{"material": "P6/mmm LaCu₂(10-10) on P4₂/mnm GeO₂(100)", "family": "metals on semiconductors and insulators", "design": {"substrate": "GeO2", "film": "LaCu2", "fit": 1}, "method": "One abrupt interface between two stoichiometric slabs in vacuum, at 0 K, with the film strained to the substrate. Each crystal was relaxed beforehand in r²SCAN+rVV10 in VASP. The learned potential PET-MAD ranked its faces and endings, and with D3 chose the arrangement, and but for a ferromagnet set the film's thinning and inner displacements and each slab's far face, which DFT holds as they are. r²SCAN+rVV10 in our DFT code (PAW, 480 eV, dipole correction) relaxed up to 6 Å on each side of the interface, and the same atoms of each slab alone, for up to three pairs of endings. The values are those of the pair with the highest work of separation less what its two cuts cost in the potential. Band edges are those of the unstrained bulk crystals in HSE06, plus any spin–orbit shift from r²SCAN in VASP, lined up by the atoms' potentials in each slab's middle, and followed to the interface along any field there.", "check_against_measurements": {"summary": "The barriers were compared with published measurements on 249 pairs, whatever face was measured and with a pair's two barriers related by its measured gap, and were 0.45 eV off for electrons and 0.53 for holes (root mean square), with the largest misses on wide gaps. Their differences between two substrates under one metal beat predicting none, though for electrons only narrowly without the gaps of over 5 eV, but those between two metals on one substrate didn't: they were 0.44 eV off against 0.38, though 70% of those measured at 0.2 eV or more had the right sign. The works were compared with those of 62 pairs, mostly from liquid drops on ceramics or glass and then raised by 28% (the median by which the solid metals' calculated surface energies exceed their liquids' measured surface tensions), and were 0.76 J/m² too high on average, most of all on nitrides, SiC and diamond, and their differences were worse than predicting none (1.04 against 0.54 J/m²). The dipole is unchecked. Where two metals' barriers were calculated to differ by 0.65 eV or more, the measured difference was typically a third of that, so a ranking of metals is the calculation's, and may not hold in real contacts. The 25 electron barriers that were calculated at 0.6 eV or less, with 1.5 eV or more for holes, were 0.5 eV too low on average. About a fifth of the library was added after this comparison: most of its magnets, ordered alloys and semimetals, every crystal of over 24 atoms, and those with Pr, Nd or a noble gas. Eleven electron barriers with those metals, seven of them Cr's, were then 0.77 eV off, or 0.43 without Cr on BN, which was 2.2 eV too low. Three more were stopped unfinished.", "properties": {"electron barrier": {"bar": "missed, with an error in a change of substrate of 0.63 eV, against a bar of 0.40 and 1.31 for predicting no change", "least_change_taken_as_resolved": "0.65 eV"}, "hole barrier": {"bar": "missed, with an error in a change of substrate of 0.80 eV, against a bar of 0.40 and 1.71 for predicting no change", "least_change_taken_as_resolved": "0.8 eV"}}, "failed": {"a barrier's change between two metals on one substrate": "an error of 0.44 eV, against a bar of 0.40 and 0.38 for predicting no change", "work of separation": "an error in a change of 1.04 J/m², against a bar of 0.45 and 0.54 for predicting no change"}}, "warnings": ["Nothing tests whether the two crystals would react, or whether this interface could be grown. Other faces, endings or oxygen contents can give very different values."], "caution": "Some of these results are doubtful; see the notes after them.", "substrate": {"formula": "GeO2", "space_group": "P4_2/mnm", "lattice_lengths_A": [4.4, 4.4, 2.875], "face": "(100)", "cells_in_the_ending": 1, "outer_planes_before_relaxing": "O, Ge at 0.9 Å, O at 1.7 Å, O at 2.2 Å", "hse06_gap_eV": 3.75, "spin_orbit_coupling_included": true, "bare_ionisation_energy_eV": 9.57, "bare_electron_affinity_eV": 5.82}, "film": {"formula": "LaCu2", "space_group": "P6/mmm", "lattice_lengths_A": [4.283, 4.283, 3.848], "face": "(10-10)", "cells_in_the_ending": 1, "outer_planes_before_relaxing": "La, Cu at 1.2 Å, Cu at 2.5 Å", "bare_work_function_eV": 2.84}, "fit": "3 cells of LaCu₂(10-10) on 4 of GeO₂(100), with [1-210] along [010], in 50.6 Å² and 132 atoms; the film is strained by +2.7% and −0.4% in the plane and −1.5% along its normal", "values": {"electron_barrier_eV": -0.59, "hole_barrier_eV": 4.34, "work_of_separation_J_per_m2": 2.44, "shortest_distance_across_A": 2.39, "interface_dipole_eV": -2.39}, "standard_errors": {"work_of_separation_J_per_m2": 0.05, "electron_barrier_eV": 0.66, "hole_barrier_eV": 0.66, "interface_dipole_eV": 0.25, "shortest_distance_across_A": 0.2}, "definitions": {"electron_barrier_eV": "The substrate's conduction edge less the Fermi level.", "hole_barrier_eV": "The Fermi level less the substrate's valence edge.", "work_of_separation_J_per_m2": "The energy to part the interface into two relaxed slabs, with the film still strained.", "shortest_distance_across_A": "The shortest distance between an atom of the substrate and one of the film.", "interface_dipole_eV": "How far joining raises the film's levels against the substrate's, from where a common vacuum level puts them.", "standard_errors": "Rough allowances for tied endings, a field in a slab or charge in r²SCAN's bands. They aren't statistical, and leave out the method's own error."}, "search": ["the learned potential PET-MAD, with D3's dispersion, relaxed 30 placings of 3 pairs of endings, and has a work of separation of 2.78 J/m² for this one", "GeO₂ ends, before relaxing and in one cell of its face, in O, Ge at 0.9 Å, O at 1.7 Å, O at 2.2 Å", "LaCu₂ ends, before relaxing and in one cell of its face, in La, Cu at 1.2 Å, Cu at 2.5 Å"], "other_endings": ["in the same DFT with LaCu₂ ending in Cu, La at 1.2 Å, Cu at 2.5 Å, which ranks 0.03 J/m² behind: electron barrier 0.01 eV, hole barrier 3.74 eV, dipole −1.88 eV and work of separation 2.34 J/m²", "in the same DFT with LaCu₂ ending in Cu, Cu at 1.2 Å, La at 2.5 Å, which ranks 0.78 J/m² behind: electron barrier −0.11 eV, hole barrier 3.86 eV, dipole −1.70 eV and work of separation 1.67 J/m²", "another pair of endings ties with the first, in this ranking or in the potential's alone, so its values could have come first"], "bonding": "shortest distance across 2.39 Å (La–O, the film's atom first); contacts within 1.17 times their covalent radii and 0.7 Å of both atoms' shortest: La–O 11.9 per nm² at 2.39–2.54 Å", "structure": {"cell_A": [[0.0, 4.4, 0.0], [-11.501, 0.0, 0.0], [0.0, 0.0, 46.08]], "symbols": "O Ge O O Ge O O Ge O O Ge O O Ge O O Ge O O Ge O O Ge O O Ge O O Ge O O Ge O O Ge O O Ge O O Ge O O Ge O O Ge O O Ge O O Ge O O Ge O O Ge O O Ge O O Ge O O Ge O O Ge O O Ge O O Ge O O Ge O O Ge O O Ge O O Ge O O Ge O O Ge O Cu Cu La Cu Cu La Cu Cu La Cu Cu La Cu Cu La Cu Cu La Cu Cu La Cu Cu La Cu Cu La Cu Cu La Cu Cu La Cu Cu La", "substrate_atoms": 96, "positions_from_the_learned_potential_A": [[-8.63, 1.6, 6.76], [-7.19, 2.12, 7.73], [-8.63, 3.2, 8.5], [-7.19, 0.92, 9.12], [-8.63, 0.0, 9.93], [-7.19, 3.54, 10.78], [-8.63, 1.34, 11.28], [-7.19, 2.2, 12.13], [-8.63, 3.06, 12.99], [-7.19, 0.86, 13.48], [-8.63, 0.0, 14.33], [-7.19, 3.54, 15.19], [-8.63, 1.34, 15.68], [-7.19, 2.2, 16.53], [-8.63, 3.06, 17.39], [-7.19, 0.86, 17.88], [-8.63, 0.0, 18.73], [-7.2, 3.56, 19.65], [-8.63, 1.32, 20.13], [-7.19, 2.22, 20.92], [-8.63, 2.93, 21.98], [-7.12, 1.01, 22.45], [-8.62, 1.66, 23.45], [-6.65, 3.99, 24.6], [-5.75, 1.6, 6.76], [-4.31, 2.12, 7.73], [-5.75, 3.2, 8.5], [-4.31, 0.92, 9.12], [-5.75, 0.0, 9.93], [-4.31, 3.54, 10.78], [-5.75, 1.34, 11.28], [-4.31, 2.2, 12.13], [-5.75, 3.06, 12.99], [-4.31, 0.86, 13.48], [-5.75, 0.0, 14.33], [-4.31, 3.54, 15.19], [-5.75, 1.34, 15.68], [-4.31, 2.2, 16.53], [-5.75, 3.06, 17.39], [-4.31, 0.86, 17.88], [-5.75, 0.0, 18.73], [-4.32, 3.56, 19.63], [-5.75, 1.34, 20.15], [-4.32, 2.23, 20.91], [-5.75, 3.13, 21.82], [-4.31, 1.04, 22.41], [-5.75, 4.37, 23.13], [-4.2, 3.78, 24.07], [-2.88, 1.6, 6.76], [-1.44, 2.12, 7.73], [-2.88, 3.2, 8.5], [-1.44, 0.92, 9.12], [-2.88, 0.0, 9.93], [-1.44, 3.54, 10.78], [-2.88, 1.34, 11.28], [-1.44, 2.2, 12.13], [-2.88, 3.06, 12.99], [-1.44, 0.86, 13.48], [-2.88, 0.0, 14.33], [-1.44, 3.54, 15.19], [-2.88, 1.34, 15.68], [-1.44, 2.2, 16.53], [-2.88, 3.06, 17.39], [-1.44, 0.86, 17.88], [-2.88, 0.0, 18.73], [-1.43, 3.56, 19.63], [-2.88, 1.33, 20.14], [-1.43, 2.23, 20.91], [-2.87, 3.13, 21.75], [-1.44, 1.04, 22.41], [-2.87, 4.39, 23.01], [-1.55, 3.78, 24.07], [-0.0, 1.6, 6.76], [-10.06, 2.12, 7.73], [-11.5, 3.2, 8.5], [-10.06, 0.92, 9.12], [-11.5, 0.0, 9.93], [-10.06, 3.54, 10.78], [-0.0, 1.34, 11.28], [-10.06, 2.2, 12.13], [0.0, 3.06, 12.99], [-10.06, 0.86, 13.48], [0.0, 0.0, 14.33], [-10.06, 3.54, 15.19], [0.0, 1.34, 15.68], [-10.06, 2.2, 16.53], [0.0, 3.06, 17.39], [-10.06, 0.86, 17.88], [0.0, 0.0, 18.73], [-10.05, 3.56, 19.65], [-11.5, 1.34, 20.15], [-10.06, 2.21, 20.92], [-11.5, 3.13, 21.82], [-10.13, 1.01, 22.45], [-0.0, 4.37, 23.13], [-10.6, 3.99, 24.6], [-2.86, 1.56, 39.32], [-2.86, 3.76, 38.33], [-0.94, 1.56, 37.09], [-2.86, 3.76, 35.88], [-2.86, 1.57, 34.7], [-0.94, 3.76, 33.46], [-2.86, 1.57, 32.23], [-2.86, 3.76, 31.07], [-0.93, 1.54, 29.84], [-2.87, 3.72, 28.63], [-2.87, 1.52, 27.47], [-0.87, 3.71, 26.37], [-6.69, 1.56, 39.32], [-6.69, 3.76, 38.33], [-4.77, 1.56, 37.09], [-6.69, 3.76, 35.88], [-6.69, 1.57, 34.7], [-4.78, 3.76, 33.46], [-6.69, 1.57, 32.23], [-6.69, 3.76, 31.05], [-4.8, 1.54, 29.84], [-6.87, 3.79, 28.59], [-6.86, 1.59, 27.51], [-4.89, 3.71, 26.37], [-10.52, 1.56, 39.32], [-10.53, 3.76, 38.33], [-8.61, 1.56, 37.09], [-10.53, 3.76, 35.88], [-10.53, 1.57, 34.7], [-8.61, 3.76, 33.46], [-10.53, 1.57, 32.23], [-10.53, 3.77, 31.05], [-8.62, 1.58, 29.86], [-10.36, 3.79, 28.58], [-10.38, 1.59, 27.51], [-8.63, 3.85, 25.97]], "relaxed_positions_A": [[-8.63, 1.6, 6.76], [-7.19, 2.12, 7.73], [-8.63, 3.2, 8.5], [-7.19, 0.92, 9.12], [-8.63, 0.0, 9.93], [-7.19, 3.54, 10.78], [-8.63, 1.34, 11.28], [-7.19, 2.2, 12.13], [-8.63, 3.06, 12.99], [-7.19, 0.86, 13.48], [-8.63, 0.0, 14.33], [-7.19, 3.54, 15.19], [-8.63, 1.34, 15.68], [-7.19, 2.2, 16.53], [-8.63, 3.06, 17.39], [-7.19, 0.86, 17.88], [-8.63, 0.0, 18.73], [-7.2, 3.55, 19.62], [-8.62, 1.32, 20.11], [-7.19, 2.21, 20.93], [-8.62, 2.92, 21.97], [-7.13, 1.01, 22.44], [-8.62, 1.67, 23.46], [-6.69, 3.97, 24.61], [-5.75, 1.6, 6.76], [-4.31, 2.12, 7.73], [-5.75, 3.2, 8.5], [-4.31, 0.92, 9.12], [-5.75, 0.0, 9.93], [-4.31, 3.54, 10.78], [-5.75, 1.34, 11.28], [-4.31, 2.2, 12.13], [-5.75, 3.06, 12.99], [-4.31, 0.86, 13.48], [-5.75, 0.0, 14.33], [-4.31, 3.54, 15.19], [-5.75, 1.34, 15.68], [-4.31, 2.2, 16.53], [-5.75, 3.06, 17.39], [-4.31, 0.86, 17.88], [-5.75, 0.0, 18.73], [-4.32, 3.54, 19.6], [-5.75, 1.33, 20.13], [-4.32, 2.22, 20.93], [-5.76, 3.14, 21.8], [-4.32, 1.03, 22.42], [-5.76, 4.36, 23.15], [-4.22, 3.74, 24.07], [-2.88, 1.6, 6.76], [-1.44, 2.12, 7.73], [-2.88, 3.2, 8.5], [-1.44, 0.92, 9.12], [-2.88, 0.0, 9.93], [-1.44, 3.54, 10.78], [-2.88, 1.34, 11.28], [-1.44, 2.2, 12.13], [-2.88, 3.06, 12.99], [-1.44, 0.86, 13.48], [-2.88, 0.0, 14.33], [-1.44, 3.54, 15.19], [-2.88, 1.34, 15.68], [-1.44, 2.2, 16.53], [-2.88, 3.06, 17.39], [-1.44, 0.86, 17.88], [-2.88, 0.0, 18.73], [-1.43, 3.54, 19.6], [-2.87, 1.32, 20.13], [-1.43, 2.22, 20.93], [-2.87, 3.14, 21.74], [-1.43, 1.03, 22.42], [-2.87, 4.38, 23.05], [-1.53, 3.74, 24.07], [-0.0, 1.6, 6.76], [-10.06, 2.12, 7.73], [-11.5, 3.2, 8.5], [-10.06, 0.92, 9.12], [-11.5, 0.0, 9.93], [-10.06, 3.54, 10.78], [-0.0, 1.34, 11.28], [-10.06, 2.2, 12.13], [0.0, 3.06, 12.99], [-10.06, 0.86, 13.48], [0.0, 0.0, 14.33], [-10.06, 3.54, 15.19], [0.0, 1.34, 15.68], [-10.06, 2.2, 16.53], [0.0, 3.06, 17.39], [-10.06, 0.86, 17.88], [0.0, 0.0, 18.73], [-10.05, 3.55, 19.62], [-11.5, 1.34, 20.13], [-10.06, 2.21, 20.93], [-11.49, 3.14, 21.8], [-10.12, 1.01, 22.44], [0.01, 4.36, 23.15], [-10.56, 3.97, 24.61], [-2.87, 1.55, 39.32], [-2.87, 3.75, 38.33], [-0.95, 1.55, 37.09], [-2.87, 3.75, 35.88], [-2.87, 1.55, 34.69], [-0.95, 3.75, 33.46], [-2.87, 1.55, 32.23], [-2.87, 3.75, 31.08], [-0.95, 1.53, 29.88], [-2.87, 3.68, 28.65], [-2.87, 1.47, 27.52], [-0.86, 3.68, 26.37], [-6.7, 1.55, 39.32], [-6.7, 3.75, 38.33], [-4.78, 1.55, 37.09], [-6.7, 3.75, 35.88], [-6.7, 1.55, 34.69], [-4.79, 3.75, 33.46], [-6.7, 1.55, 32.23], [-6.71, 3.75, 31.06], [-4.79, 1.53, 29.88], [-6.85, 3.77, 28.6], [-6.8, 1.57, 27.55], [-4.88, 3.68, 26.37], [-10.53, 1.55, 39.32], [-10.54, 3.75, 38.33], [-8.62, 1.55, 37.09], [-10.54, 3.75, 35.88], [-10.54, 1.55, 34.69], [-8.62, 3.75, 33.46], [-10.54, 1.55, 32.23], [-10.53, 3.75, 31.06], [-8.62, 1.57, 29.85], [-10.39, 3.77, 28.6], [-10.44, 1.57, 27.55], [-8.62, 3.86, 26.02]], "largest_force_eV_per_A": 0.042}, "notes_on_the_results": {"known_limit": "The crystals have begun to react or mix, which the values include, where atoms have lost at least half of their shortest bonds to their own crystal and are bonded to the other: 2 O of GeO₂ (from Ge to La). Against measurements of liquid metals on crystals with a gap, this method's works of separation did worse than predicting no change. They are those of ideal, clean faces, and can be many times the measured ones, above all on diamond, SiC and nitrides. Where a line on other endings gives only their values, their warnings weren't printed. Such an ending may have a field, charge in its bands, next to no gap or rearranged atoms, as about half of those in a test of junctions did.", "warnings": ["The Fermi level has reached r²SCAN's own conduction band, whose carriers hold it back, so the barriers are less sure. The edges are read just behind the relaxed atoms.", "A negative barrier's size isn't reliable, since the edges were corrected after the charge had settled, and the k-mesh misses the band's extremum. It means that there is little or no barrier, and that the other is about the gap.", "The interface has rearranged, moving an atom of Ge in GeO₂ by 1.7 Å. The work includes that, and another search could end elsewhere."]}, "run_times": ["structure search with the learned potential PET-MAD and D3 (132 atoms): 340 s on 16 vCPUs (AMD EPYC).", "r²SCAN+rVV10 potentials and edges of a bulk crystal in our DFT code (6 atoms): 4 s on 16 vCPUs (AMD EPYC).", "HSE06 band edges of a bulk crystal in our DFT code (6 atoms): 5 s on 16 vCPUs (AMD EPYC).", "r²SCAN+rVV10 relaxation of a slab in our DFT code, 6 runs (36 to 132 atoms): 52 to 1,201 s each on 16 vCPUs (AMD EPYC, Intel Xeon).", "r²SCAN+rVV10 single point of a slab in our DFT code, 3 runs (132 atoms): 168 to 212 s each on 60 vCPUs (AMD EPYC).", "r²SCAN+rVV10 single point of a slab in our DFT code, 3 runs (36 to 96 atoms): 56 to 187 s each on 16 vCPUs (AMD EPYC, Intel Xeon).", "r²SCAN+rVV10 relaxation of a slab in our DFT code (36 atoms): 117 s on 16 vCPUs (AMD EPYC).", "r²SCAN+rVV10 single point of a slab in our DFT code (36 atoms): 340 s on 16 vCPUs (Intel Xeon)."]}